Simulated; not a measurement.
{"series": "Responses to fields and strains: BeO with n Mg on cation sites, in a cell of 48 formula units, stress-free", "what_changes": "the number n", "about": "These values are gathered from the members' own records, and the series may have further members that aren't given here. A pair of members is compared in the methods that have both. The methods disagree on it if two put it in opposite orders, each by more than any stated margin, and it's otherwise too close to tell if one is within that margin. Signs are counted likewise. A percentage is null where the mean size is within the margin. Agreement between methods doesn't show that they're right.", "quantities": [{"quantity": "the wurtzite phase's static permittivity along c", "methods_and_checks": ["DFT, for one domain at 0 K, from structures that the learned potential PET-MAD proposed. Each functional has its own relaxations. This quantity wasn't checked against measurements in BeO or ZnS."], "members": [{"member": "n = 0 (Be48O48)", "r²SCAN+rVV10": 7.43, "r²SCAN": 7.5, "PBEsol": 7.66, "LDA": 7.31, "HSE06": 7.45}, {"member": "n = 2 (Be46Mg2O48)", "r²SCAN+rVV10": 7.64, "r²SCAN": 7.71, "PBEsol": 7.88, "LDA": 7.51, "HSE06": 7.66}, {"member": "n = 4 (Be44Mg4O48)", "r²SCAN+rVV10": 7.97, "r²SCAN": 8.05, "PBEsol": 8.21, "LDA": 7.82, "HSE06": 8.0}, {"member": "n = 8 (Be40Mg8O48)", "r²SCAN+rVV10": 8.45, "r²SCAN": 8.54, "PBEsol": 8.71, "LDA": 8.27, "HSE06": 8.52}, {"member": "n = 12 (Be36Mg12O48)", "r²SCAN+rVV10": 9.39, "r²SCAN": 9.66, "PBEsol": 9.46, "LDA": 8.86, "HSE06": 9.6}, {"member": "n = 16 (Be32Mg16O48)", "note": "No value in r²SCAN+rVV10. It had 1 of its 24 columns turn over."}, {"member": "n = 20 (Be28Mg20O48)", "r²SCAN+rVV10": 9.42, "r²SCAN": 9.78, "PBEsol": 9.8, "LDA": 9.32, "HSE06": 9.56}, {"member": "n = 24 (Be24Mg24O48)", "r²SCAN+rVV10": 9.89, "r²SCAN": 10.01, "PBEsol": 10.29, "LDA": 9.73, "HSE06": 10.03}], "agreement": {"margin": 0.05, "all methods": {"on_each_member's_sign": {"agree": 7, "disagree": 0}, "on_each_pair's_order": {"agree": 20, "disagree": 0, "too_close_to_tell": 1}}, "r²SCAN against r²SCAN+rVV10": {"on_each_member's_sign": {"agree": 7, "disagree": 0}, "on_each_pair's_order": {"agree": 20, "disagree": 0, "too_close_to_tell": 1}, "mean_difference": 0.151, "mean_absolute_difference_as_percent_of_the_mean_size": 1.8, "mean_absolute_difference_in_changes_between_members_as_percent_of_their_mean_size": 10.6}, "PBEsol against r²SCAN+rVV10": {"on_each_member's_sign": {"agree": 7, "disagree": 0}, "on_each_pair's_order": {"agree": 20, "disagree": 0, "too_close_to_tell": 1}, "mean_difference": 0.26, "mean_absolute_difference_as_percent_of_the_mean_size": 3.0, "mean_absolute_difference_in_changes_between_members_as_percent_of_their_mean_size": 10.6}, "LDA against r²SCAN+rVV10": {"on_each_member's_sign": {"agree": 7, "disagree": 0}, "on_each_pair's_order": {"agree": 20, "disagree": 0, "too_close_to_tell": 1}, "mean_difference": -0.196, "mean_absolute_difference_as_percent_of_the_mean_size": 2.3, "mean_absolute_difference_in_changes_between_members_as_percent_of_their_mean_size": 11.7}, "HSE06 against r²SCAN+rVV10": {"on_each_member's_sign": {"agree": 7, "disagree": 0}, "on_each_pair's_order": {"agree": 20, "disagree": 0, "too_close_to_tell": 1}, "mean_difference": 0.09, "mean_absolute_difference_as_percent_of_the_mean_size": 1.0, "mean_absolute_difference_in_changes_between_members_as_percent_of_their_mean_size": 7.4}}}, {"quantity": "the wurtzite phase's e33, in C/m²", "methods_and_checks": ["DFT, for one domain at 0 K, from structures that the learned potential PET-MAD proposed. Each functional has its own relaxations. This quantity wasn't checked against measurements in BeO or ZnS."], "members": [{"member": "n = 0 (Be48O48)", "r²SCAN+rVV10": 0.28, "r²SCAN": 0.23, "PBEsol": 0.37, "LDA": 0.45, "HSE06": 0.25}, {"member": "n = 2 (Be46Mg2O48)", "r²SCAN+rVV10": 0.48, "r²SCAN": 0.42, "PBEsol": 0.55, "LDA": 0.63, "HSE06": 0.43}, {"member": "n = 4 (Be44Mg4O48)", "r²SCAN+rVV10": 0.72, "r²SCAN": 0.67, "PBEsol": 0.77, "LDA": 0.87, "HSE06": 0.66}, {"member": "n = 8 (Be40Mg8O48)", "r²SCAN+rVV10": 1.02, "r²SCAN": 0.96, "PBEsol": 1.04, "LDA": 1.15, "HSE06": 0.94}, {"member": "n = 12 (Be36Mg12O48)", "r²SCAN+rVV10": 1.33, "r²SCAN": 1.28, "PBEsol": 1.32, "LDA": 1.43, "HSE06": 1.24}, {"member": "n = 16 (Be32Mg16O48)", "note": "No value in r²SCAN+rVV10. It had 1 of its 24 columns turn over."}, {"member": "n = 20 (Be28Mg20O48)", "r²SCAN+rVV10": 2.01, "r²SCAN": 2.03, "PBEsol": 1.97, "LDA": 2.08, "HSE06": 2.04}, {"member": "n = 24 (Be24Mg24O48)", "r²SCAN+rVV10": 2.27, "r²SCAN": 2.24, "PBEsol": 2.23, "LDA": 2.32, "HSE06": 2.21}], "agreement": {"margin": 0.015, "all methods": {"on_each_member's_sign": {"agree": 7, "disagree": 0}, "on_each_pair's_order": {"agree": 21, "disagree": 0}}, "r²SCAN against r²SCAN+rVV10": {"on_each_member's_sign": {"agree": 7, "disagree": 0}, "on_each_pair's_order": {"agree": 21, "disagree": 0}, "mean_difference": -0.04, "mean_absolute_difference_as_percent_of_the_mean_size": 3.9, "mean_absolute_difference_in_changes_between_members_as_percent_of_their_mean_size": 3.1}, "PBEsol against r²SCAN+rVV10": {"on_each_member's_sign": {"agree": 7, "disagree": 0}, "on_each_pair's_order": {"agree": 21, "disagree": 0}, "mean_difference": 0.02, "mean_absolute_difference_as_percent_of_the_mean_size": 3.9, "mean_absolute_difference_in_changes_between_members_as_percent_of_their_mean_size": 7.0}, "LDA against r²SCAN+rVV10": {"on_each_member's_sign": {"agree": 7, "disagree": 0}, "on_each_pair's_order": {"agree": 21, "disagree": 0}, "mean_difference": 0.117, "mean_absolute_difference_as_percent_of_the_mean_size": 10.1, "mean_absolute_difference_in_changes_between_members_as_percent_of_their_mean_size": 5.9}, "HSE06 against r²SCAN+rVV10": {"on_each_member's_sign": {"agree": 7, "disagree": 0}, "on_each_pair's_order": {"agree": 21, "disagree": 0}, "mean_difference": -0.0486, "mean_absolute_difference_as_percent_of_the_mean_size": 4.9, "mean_absolute_difference_in_changes_between_members_as_percent_of_their_mean_size": 4.9}}}, {"quantity": "the wurtzite phase's d33 with its plane clamped, in pm/V", "methods_and_checks": ["DFT, for one domain at 0 K, from structures that the learned potential PET-MAD proposed. Each functional has its own relaxations. This quantity wasn't checked against measurements in BeO or ZnS."], "members": [{"member": "n = 0 (Be48O48)", "r²SCAN+rVV10": 0.56, "r²SCAN": 0.47, "PBEsol": 0.78, "LDA": 0.89, "HSE06": 0.51}, {"member": "n = 2 (Be46Mg2O48)", "r²SCAN+rVV10": 1.03, "r²SCAN": 0.92, "PBEsol": 1.25, "LDA": 1.36, "HSE06": 0.94}, {"member": "n = 4 (Be44Mg4O48)", "r²SCAN+rVV10": 1.73, "r²SCAN": 1.61, "PBEsol": 1.96, "LDA": 2.07, "HSE06": 1.59}, {"member": "n = 8 (Be40Mg8O48)", "r²SCAN+rVV10": 2.82, "r²SCAN": 2.68, "PBEsol": 3.05, "LDA": 3.17, "HSE06": 2.6}, {"member": "n = 12 (Be36Mg12O48)", "r²SCAN+rVV10": 4.25, "r²SCAN": 4.12, "PBEsol": 4.42, "LDA": 4.51, "HSE06": 3.95}, {"member": "n = 16 (Be32Mg16O48)", "note": "No value in r²SCAN+rVV10. It had 1 of its 24 columns turn over."}, {"member": "n = 20 (Be28Mg20O48)", "note": "Its own record lists a doubt. The wurtzite phase's softest strain has a modulus of 68 GPa in r²SCAN+rVV10, 18 GPa in r²SCAN, 64 GPa in PBEsol, 69 GPa in LDA and 59 GPa in HSE06, so the constants d that involve it are uncertain.", "r²SCAN+rVV10": 9.13, "r²SCAN": 9.37, "PBEsol": 9.36, "LDA": 9.37, "HSE06": 9.58}, {"member": "n = 24 (Be24Mg24O48)", "r²SCAN+rVV10": 11.98, "r²SCAN": 11.97, "PBEsol": 12.37, "LDA": 12.16, "HSE06": 11.7}], "agreement": {"margin": 0.05, "all methods": {"on_each_member's_sign": {"agree": 7, "disagree": 0}, "on_each_pair's_order": {"agree": 21, "disagree": 0}}, "r²SCAN against r²SCAN+rVV10": {"on_each_member's_sign": {"agree": 7, "disagree": 0}, "on_each_pair's_order": {"agree": 21, "disagree": 0}, "mean_difference": -0.0514, "mean_absolute_difference_as_percent_of_the_mean_size": 2.7, "mean_absolute_difference_in_changes_between_members_as_percent_of_their_mean_size": 2.7}, "PBEsol against r²SCAN+rVV10": {"on_each_member's_sign": {"agree": 7, "disagree": 0}, "on_each_pair's_order": {"agree": 21, "disagree": 0}, "mean_difference": 0.241, "mean_absolute_difference_as_percent_of_the_mean_size": 5.4, "mean_absolute_difference_in_changes_between_members_as_percent_of_their_mean_size": 1.3}, "LDA against r²SCAN+rVV10": {"on_each_member's_sign": {"agree": 7, "disagree": 0}, "on_each_pair's_order": {"agree": 21, "disagree": 0}, "mean_difference": 0.29, "mean_absolute_difference_as_percent_of_the_mean_size": 6.4, "mean_absolute_difference_in_changes_between_members_as_percent_of_their_mean_size": 1.5}, "HSE06 against r²SCAN+rVV10": {"on_each_member's_sign": {"agree": 7, "disagree": 0}, "on_each_pair's_order": {"agree": 21, "disagree": 0}, "mean_difference": -0.09, "mean_absolute_difference_as_percent_of_the_mean_size": 4.9, "mean_absolute_difference_in_changes_between_members_as_percent_of_their_mean_size": 5.4}}}, {"quantity": "the wurtzite phase's thickness coupling kt², in %", "methods_and_checks": ["DFT, for one domain at 0 K, from structures that the learned potential PET-MAD proposed. Each functional has its own relaxations. This quantity wasn't checked against measurements in BeO or ZnS."], "members": [{"member": "n = 0 (Be48O48)", "r²SCAN+rVV10": 0.2, "r²SCAN": 0.2, "PBEsol": 0.4, "LDA": 0.6, "HSE06": 0.2}, {"member": "n = 2 (Be46Mg2O48)", "r²SCAN+rVV10": 0.7, "r²SCAN": 0.6, "PBEsol": 1.0, "LDA": 1.3, "HSE06": 0.6}, {"member": "n = 4 (Be44Mg4O48)", "r²SCAN+rVV10": 1.7, "r²SCAN": 1.5, "PBEsol": 2.0, "LDA": 2.5, "HSE06": 1.5}, {"member": "n = 8 (Be40Mg8O48)", "r²SCAN+rVV10": 3.7, "r²SCAN": 3.3, "PBEsol": 4.0, "LDA": 4.7, "HSE06": 3.1}, {"member": "n = 12 (Be36Mg12O48)", "r²SCAN+rVV10": 6.4, "r²SCAN": 5.8, "PBEsol": 6.5, "LDA": 7.6, "HSE06": 5.5}, {"member": "n = 16 (Be32Mg16O48)", "note": "No value in r²SCAN+rVV10. It had 1 of its 24 columns turn over."}, {"member": "n = 20 (Be28Mg20O48)", "r²SCAN+rVV10": 18.0, "r²SCAN": 18.0, "PBEsol": 17.5, "LDA": 19.1, "HSE06": 18.7}, {"member": "n = 24 (Be24Mg24O48)", "r²SCAN+rVV10": 23.7, "r²SCAN": 23.2, "PBEsol": 23.2, "LDA": 24.6, "HSE06": 22.6}], "agreement": {"margin": 0.15, "all methods": {"on_each_member's_sign": {"agree": 7, "disagree": 0}, "on_each_pair's_order": {"agree": 21, "disagree": 0}}, "r²SCAN against r²SCAN+rVV10": {"on_each_member's_sign": {"agree": 7, "disagree": 0}, "on_each_pair's_order": {"agree": 21, "disagree": 0}, "mean_difference": -0.257, "mean_absolute_difference_as_percent_of_the_mean_size": 3.3, "mean_absolute_difference_in_changes_between_members_as_percent_of_their_mean_size": 2.8}, "PBEsol against r²SCAN+rVV10": {"on_each_member's_sign": {"agree": 7, "disagree": 0}, "on_each_pair's_order": {"agree": 21, "disagree": 0}, "mean_difference": 0.0286, "mean_absolute_difference_as_percent_of_the_mean_size": 4.0, "mean_absolute_difference_in_changes_between_members_as_percent_of_their_mean_size": 3.8}, "LDA against r²SCAN+rVV10": {"on_each_member's_sign": {"agree": 7, "disagree": 0}, "on_each_pair's_order": {"agree": 21, "disagree": 0}, "mean_difference": 0.857, "mean_absolute_difference_as_percent_of_the_mean_size": 11.0, "mean_absolute_difference_in_changes_between_members_as_percent_of_their_mean_size": 3.3}, "HSE06 against r²SCAN+rVV10": {"on_each_member's_sign": {"agree": 7, "disagree": 0}, "on_each_pair's_order": {"agree": 21, "disagree": 0}, "mean_difference": -0.314, "mean_absolute_difference_as_percent_of_the_mean_size": 6.6, "mean_absolute_difference_in_changes_between_members_as_percent_of_their_mean_size": 7.0}}}, {"quantity": "the wurtzite phase's C33, in GPa", "methods_and_checks": ["DFT, for one domain at 0 K, from structures that the learned potential PET-MAD proposed. Each functional has its own relaxations. This quantity wasn't checked against measurements in BeO or ZnS."], "members": [{"member": "n = 0 (Be48O48)", "r²SCAN+rVV10": 506.0, "r²SCAN": 501.0, "PBEsol": 475.0, "LDA": 506.0, "HSE06": 502.0}, {"member": "n = 2 (Be46Mg2O48)", "r²SCAN+rVV10": 463.0, "r²SCAN": 459.0, "PBEsol": 436.0, "LDA": 464.0, "HSE06": 461.0}, {"member": "n = 4 (Be44Mg4O48)", "r²SCAN+rVV10": 418.0, "r²SCAN": 415.0, "PBEsol": 395.0, "LDA": 420.0, "HSE06": 417.0}, {"member": "n = 8 (Be40Mg8O48)", "r²SCAN+rVV10": 361.0, "r²SCAN": 358.0, "PBEsol": 341.0, "LDA": 362.0, "HSE06": 361.0}, {"member": "n = 12 (Be36Mg12O48)", "r²SCAN+rVV10": 314.0, "r²SCAN": 312.0, "PBEsol": 299.0, "LDA": 317.0, "HSE06": 315.0}, {"member": "n = 16 (Be32Mg16O48)", "note": "No value in r²SCAN+rVV10. It had 1 of its 24 columns turn over."}, {"member": "n = 20 (Be28Mg20O48)", "r²SCAN+rVV10": 220.0, "r²SCAN": 217.0, "PBEsol": 211.0, "LDA": 222.0, "HSE06": 213.0}, {"member": "n = 24 (Be24Mg24O48)", "r²SCAN+rVV10": 190.0, "r²SCAN": 187.0, "PBEsol": 180.0, "LDA": 190.0, "HSE06": 189.0}], "agreement": {"margin": 1.5, "all methods": {"on_each_member's_sign": {"agree": 7, "disagree": 0}, "on_each_pair's_order": {"agree": 21, "disagree": 0}}, "r²SCAN against r²SCAN+rVV10": {"on_each_member's_sign": {"agree": 7, "disagree": 0}, "on_each_pair's_order": {"agree": 21, "disagree": 0}, "mean_difference": -3.29, "mean_absolute_difference_as_percent_of_the_mean_size": 0.9, "mean_absolute_difference_in_changes_between_members_as_percent_of_their_mean_size": 0.7}, "PBEsol against r²SCAN+rVV10": {"on_each_member's_sign": {"agree": 7, "disagree": 0}, "on_each_pair's_order": {"agree": 21, "disagree": 0}, "mean_difference": -19.3, "mean_absolute_difference_as_percent_of_the_mean_size": 5.5, "mean_absolute_difference_in_changes_between_members_as_percent_of_their_mean_size": 7.0}, "LDA against r²SCAN+rVV10": {"on_each_member's_sign": {"agree": 7, "disagree": 0}, "on_each_pair's_order": {"agree": 21, "disagree": 0}, "mean_difference": 1.29, "mean_absolute_difference_as_percent_of_the_mean_size": 0.4, "mean_absolute_difference_in_changes_between_members_as_percent_of_their_mean_size": 0.9}, "HSE06 against r²SCAN+rVV10": {"on_each_member's_sign": {"agree": 7, "disagree": 0}, "on_each_pair's_order": {"agree": 21, "disagree": 0}, "mean_difference": -2.0, "mean_absolute_difference_as_percent_of_the_mean_size": 0.6, "mean_absolute_difference_in_changes_between_members_as_percent_of_their_mean_size": 2.1}}}]}